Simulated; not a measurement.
{"material": "Cmcm MgTi₂O₅(110) on Pnma SrCO₃(101)", "family": "junctions of semiconductors and insulators", "design": {"substrate": "SrCO3", "film": "MgTi2O5", "fit": 1}, "method": "One abrupt interface between two stoichiometric slabs in vacuum, at 0 K, with the film strained to the substrate. Indices are on the axes of each space group's standard setting. Each crystal was relaxed beforehand in r²SCAN+rVV10 in VASP. The learned potential PET-MAD ranked its faces and endings, and with D3 chose the arrangement, and but for magnetic metals and some other magnets set the film's thinning and inner displacements and each slab's far face, which DFT holds as they are. r²SCAN+rVV10 in our DFT code (PAW, 480 eV, dipole correction) relaxed up to 6 Å on each side of the interface, and the same atoms of each slab alone, for up to three pairs of endings. The values are those of the pair with the highest work of separation less the cost of its two cuts, which is the potential's less what the bare slabs gain in DFT. Band edges are those of the unstrained bulk crystals in HSE06, plus any spin–orbit shift from r²SCAN in VASP, lined up by the atoms' potentials in each slab's middle, and followed to the interface along any field there.", "check_against_measurements": {"summary": "The valence offsets were compared with published measurements on 103 pairs, whatever face was measured, and the conduction offsets on 40, many of them derived from measured gaps. They were 0.91 and 0.93 eV off (root mean square). Half of the valence offsets were within 0.38 eV, but 19 missed by over 1 eV, and the worst by 3.9 eV. Sorted afterwards, those with a face that is said to be made neutral by a partly filled plane, or with a warning of a field, did no better than predicting no change, and those with a gap of over 6 eV were about 1.2 eV off. The work and the dipole are unchecked. About a fifth of the library was added after this comparison: most of its magnets, ordered alloys and semimetals, every crystal of over 24 atoms, and those with Pr, Nd or a noble gas.", "properties": {"valence offset": {"bar": "missed, with a mean error in a change of 0.92 eV, against a bar of 0.35 and 1.76 for predicting no change", "least_change_taken_as_resolved": "0.95 eV"}, "conduction offset": {"bar": "missed, with a mean error in a change of 0.70 eV, against a bar of 0.35 and 1.42 for predicting no change", "least_change_taken_as_resolved": "0.95 eV"}}}, "known_limit": "Our DFT code often warns that a k-mesh, which is shifted off Γ, lacks the crystal's symmetry. For 107 bulk crystals with that warning, the HSE06 gaps were within 0.1 eV of VASP's. Its effect on the slabs is untested.", "warnings": ["Nothing tests how far the two crystals would react in time, or whether this interface could be grown. Other faces, endings or oxygen contents can give very different values."], "substrate": {"formula": "SrCO3", "space_group": "Pnma", "lattice_lengths_A": [5.914, 5.107, 8.407], "face": "(101)", "cells_in_the_ending": 1, "outer_planes_before_relaxing": "O₂, SrC at 0.3 Å, SrO₃ at 1.0 Å, C at 1.2 Å", "on_the_relaxed_bare_face": "each element's outermost atom lies at a depth of 0.0 Å for O, 0.3 Å for C and 0.5 Å for Sr", "hse06_gap_eV": 6.4, "r2scan_rvv10_gap_without_spin_orbit_coupling_eV": 5.05, "spin_orbit_coupling_included": true, "bare_ionisation_energy_eV": 6.77, "bare_electron_affinity_eV": 0.37}, "film": {"formula": "MgTi2O5", "space_group": "Cmcm", "lattice_lengths_A": [3.732, 9.705, 9.969], "face": "(110)", "cells_in_the_ending": 1, "outer_planes_before_relaxing": "O₂, MgTi₂O at 0.5 Å, O₂ at 0.9 Å, O₂ at 1.3 Å", "on_the_relaxed_bare_face": "each element's outermost atom lies at a depth of 0.0 Å for O, 0.4 Å for Mg and 0.7 Å for Ti", "note": "The lattice lengths are the unstrained crystal's, and the bare levels the strained film's.", "hse06_gap_eV": 4.45, "r2scan_rvv10_gap_without_spin_orbit_coupling_eV": 3.23, "spin_orbit_coupling_included": false, "bare_ionisation_energy_eV": 7.66, "bare_electron_affinity_eV": 3.21}, "fit": "1 cell of MgTi₂O₅(110) on 1 of SrCO₃(101), with [1-10] along [010], in 52.5 Å² and 176 atoms; the film is strained by +3.1% and −1.8% in the plane and +0.0% along its normal", "values": {"valence_offset_eV": -0.69, "conduction_offset_eV": -2.64, "work_of_separation_J_per_m2": 0.77, "shortest_distance_across_A": 1.99, "interface_dipole_eV": 0.2, "alignment": "staggered (type II), with the lower conduction edge in MgTi₂O₅ and the higher valence edge in SrCO₃"}, "standard_errors": {}, "definitions": {"valence_offset_eV": "The film's valence edge less the substrate's.", "conduction_offset_eV": "The film's conduction edge less the substrate's.", "work_of_separation_J_per_m2": "The energy to part the interface into two relaxed slabs, with the film still strained.", "shortest_distance_across_A": "The shortest distance between an atom of the substrate and one of the film.", "interface_dipole_eV": "How far joining raises the film's levels against the substrate's, from where a common vacuum level puts them."}, "search": ["the learned potential PET-MAD, with D3's dispersion, relaxed 32 placings, and has a work of separation of 0.81 J/m² for this one", "SrCO₃ ends, before relaxing and in one cell of its face, in O₂, SrC at 0.3 Å, SrO₃ at 1.0 Å, C at 1.2 Å", "MgTi₂O₅ ends, before relaxing and in one cell of its face, in O₂, MgTi₂O at 0.5 Å, O₂ at 0.9 Å, O₂ at 1.3 Å"], "other_endings": [], "bonding": "shortest distance across 1.99 Å (Ti–O, the film's atom first); contacts within 1.17 times their covalent radii and 0.7 Å of both atoms' shortest: Ti–O 1.9 per nm² at 1.99 Å, O–Sr 5.7 per nm² at 2.64–2.76 Å, Ti–Sr 1.9 per nm² at 3.30 Å", "structure": {"cell_A": [[5.107, 0.0, 0.0], [0.0, 10.279, 0.0], [0.0, 0.0, 53.76]], "symbols": "O O Sr C O O O Sr C O O C Sr O O O C Sr O O O O Sr C O O O Sr C O O C Sr O O O C Sr O O O O Sr C O O O Sr C O O C Sr O O O C Sr O O O O Sr C O O O Sr C O O C Sr O O O C Sr O O O O O Mg Ti Ti O O O O Ti Ti Mg O O O O O O Mg Ti Ti O O O O Ti Ti Mg O O O O O O Mg Ti Ti O O O O Ti Ti Mg O O O O O O Mg Ti Ti O O O O Ti Ti Mg O O O O O O Mg Ti Ti O O O O Ti Ti Mg O O O O O O Mg Ti Ti O O O O Ti Ti Mg O O O", "substrate_atoms": 80, "positions_from_the_learned_potential_A": [[4.95, 10.05, 7.15], [2.7, 10.06, 7.14], [1.27, 1.91, 7.63], [3.82, 0.29, 7.47], [0.16, 4.2, 7.97], [2.38, 4.18, 8.0], [3.83, 1.42, 8.13], [1.27, 8.33, 8.28], [1.28, 4.77, 8.25], [3.83, 7.77, 8.98], [1.28, 5.93, 8.86], [3.83, 8.76, 9.79], [3.83, 5.32, 9.77], [1.28, 1.89, 10.06], [4.94, 9.29, 10.17], [2.72, 9.29, 10.17], [1.28, 3.01, 10.69], [3.83, 1.37, 10.73], [0.16, 3.55, 11.03], [2.39, 3.55, 11.04], [4.94, 6.63, 11.93], [2.72, 6.63, 11.92], [1.28, 8.81, 12.26], [3.83, 7.15, 12.31], [0.16, 0.88, 12.79], [2.4, 0.88, 12.79], [3.83, 8.24, 13.0], [1.28, 4.82, 13.06], [1.28, 1.41, 13.17], [3.83, 4.31, 13.85], [1.28, 2.43, 13.96], [3.83, 5.33, 14.64], [3.83, 1.92, 14.74], [1.28, 8.77, 14.81], [4.95, 5.86, 15.01], [2.71, 5.86, 15.01], [1.28, 9.86, 15.5], [3.83, 8.21, 15.55], [0.16, 0.12, 15.87], [2.4, 0.12, 15.87], [4.95, 3.22, 16.77], [2.71, 3.22, 16.77], [1.28, 5.4, 17.09], [3.83, 3.75, 17.14], [0.16, 7.75, 17.63], [2.4, 7.75, 17.63], [3.83, 4.84, 17.83], [1.28, 1.41, 17.9], [1.28, 8.28, 18.0], [3.83, 0.91, 18.68], [1.28, 9.3, 18.79], [3.83, 1.93, 19.48], [3.83, 8.79, 19.58], [1.28, 5.37, 19.64], [4.95, 2.46, 19.85], [2.71, 2.46, 19.85], [1.27, 6.46, 20.33], [3.82, 4.81, 20.38], [0.16, 6.98, 20.69], [2.38, 6.99, 20.7], [4.96, 10.12, 21.57], [2.73, 10.12, 21.59], [1.29, 2.0, 21.95], [3.85, 0.35, 21.97], [0.14, 4.34, 22.47], [2.37, 4.35, 22.51], [3.86, 1.42, 22.69], [1.26, 8.29, 22.74], [1.24, 4.88, 22.85], [3.81, 7.67, 23.52], [1.23, 5.9, 23.64], [3.81, 8.76, 24.22], [3.78, 5.38, 24.41], [1.49, 2.1, 24.7], [4.92, 9.32, 24.52], [2.69, 9.29, 24.55], [1.06, 3.17, 25.24], [3.88, 1.16, 25.22], [4.94, 3.41, 25.36], [1.93, 4.06, 25.7], [4.77, 0.52, 46.62], [4.77, 4.55, 46.61], [0.48, 7.67, 46.36], [0.6, 2.54, 46.19], [1.0, 5.83, 45.95], [0.99, 9.52, 45.95], [1.96, 1.11, 45.93], [1.97, 3.96, 45.93], [2.73, 9.12, 45.44], [2.73, 6.22, 45.44], [3.53, 4.43, 45.21], [3.53, 0.64, 45.22], [3.96, 7.67, 44.89], [4.24, 2.53, 44.84], [0.04, 9.53, 44.43], [0.04, 5.82, 44.43], [3.29, 0.58, 43.2], [3.3, 4.49, 43.2], [4.13, 7.68, 42.84], [4.33, 2.53, 42.81], [4.88, 5.8, 42.52], [4.88, 9.55, 42.51], [0.55, 1.1, 42.27], [0.55, 3.96, 42.26], [1.38, 9.1, 41.87], [1.38, 6.24, 41.87], [2.17, 4.41, 41.63], [2.17, 0.66, 41.63], [2.7, 7.67, 41.42], [2.9, 2.53, 41.34], [3.76, 9.6, 41.01], [3.76, 5.74, 41.01], [1.97, 0.6, 39.71], [1.97, 4.47, 39.71], [2.84, 7.67, 39.37], [3.04, 2.53, 39.3], [3.57, 5.8, 39.09], [3.57, 9.54, 39.09], [4.33, 1.09, 38.79], [4.33, 3.98, 38.79], [0.09, 9.11, 38.45], [0.09, 6.23, 38.45], [0.85, 4.41, 38.14], [0.85, 0.66, 38.15], [1.38, 7.67, 37.94], [1.58, 2.53, 37.86], [2.45, 9.6, 37.53], [2.45, 5.74, 37.53], [0.65, 0.6, 36.23], [0.66, 4.47, 36.22], [1.52, 7.67, 35.89], [1.72, 2.53, 35.82], [2.25, 5.8, 35.61], [2.25, 9.54, 35.61], [3.02, 1.09, 35.31], [3.02, 3.98, 35.3], [3.88, 9.11, 34.97], [3.88, 6.23, 34.97], [4.64, 4.41, 34.66], [4.64, 0.66, 34.67], [0.06, 7.67, 34.45], [0.27, 2.53, 34.38], [1.13, 9.6, 34.05], [1.13, 5.74, 34.05], [4.45, 0.6, 32.74], [4.45, 4.47, 32.74], [0.2, 7.67, 32.41], [0.41, 2.53, 32.34], [0.93, 5.79, 32.09], [0.92, 9.51, 32.11], [1.7, 1.1, 31.9], [1.72, 3.96, 31.79], [2.57, 9.09, 31.55], [2.54, 6.23, 31.44], [3.35, 4.41, 31.16], [3.3, 0.65, 31.29], [3.86, 7.66, 30.96], [4.07, 2.55, 30.89], [4.93, 9.59, 30.56], [4.91, 5.73, 30.53], [3.02, 0.55, 29.44], [3.15, 4.44, 29.16], [3.94, 7.66, 28.93], [4.23, 2.58, 28.85], [4.64, 5.84, 28.5], [4.66, 9.56, 28.6], [0.29, 1.08, 28.3], [0.44, 3.99, 28.28], [1.11, 9.06, 27.91], [1.18, 6.25, 27.8], [2.03, 4.48, 27.63], [2.07, 0.65, 27.94], [2.51, 7.73, 27.5], [2.73, 2.3, 27.47], [3.42, 9.71, 27.18], [3.53, 5.86, 27.01]], "relaxed_positions_A": [[4.95, 10.05, 7.15], [2.7, 10.06, 7.14], [1.27, 1.91, 7.63], [3.82, 0.29, 7.47], [0.16, 4.2, 7.97], [2.38, 4.18, 8.0], [3.83, 1.42, 8.13], [1.27, 8.33, 8.28], [1.28, 4.77, 8.25], [3.83, 7.77, 8.98], [1.28, 5.93, 8.86], [3.83, 8.76, 9.79], [3.83, 5.32, 9.77], [1.28, 1.89, 10.06], [4.94, 9.29, 10.17], [2.72, 9.29, 10.17], [1.28, 3.01, 10.69], [3.83, 1.37, 10.73], [0.16, 3.55, 11.03], [2.39, 3.55, 11.04], [4.94, 6.63, 11.93], [2.72, 6.63, 11.92], [1.28, 8.81, 12.26], [3.83, 7.15, 12.31], [0.16, 0.88, 12.79], [2.4, 0.88, 12.79], [3.83, 8.24, 13.0], [1.28, 4.82, 13.06], [1.28, 1.41, 13.17], [3.83, 4.31, 13.85], [1.28, 2.43, 13.96], [3.83, 5.33, 14.64], [3.83, 1.92, 14.74], [1.28, 8.77, 14.81], [4.95, 5.86, 15.01], [2.71, 5.86, 15.01], [1.28, 9.86, 15.5], [3.83, 8.21, 15.55], [0.16, 0.12, 15.87], [2.4, 0.12, 15.87], [4.95, 3.22, 16.77], [2.71, 3.22, 16.77], [1.28, 5.4, 17.09], [3.83, 3.75, 17.14], [0.16, 7.75, 17.63], [2.4, 7.75, 17.63], [3.83, 4.84, 17.83], [1.28, 1.41, 17.9], [1.28, 8.28, 18.0], [3.83, 0.91, 18.68], [1.28, 9.3, 18.79], [3.83, 1.93, 19.48], [3.83, 8.79, 19.58], [1.28, 5.37, 19.64], [4.95, 2.46, 19.85], [2.71, 2.46, 19.85], [1.27, 6.46, 20.33], [3.82, 4.81, 20.38], [0.16, 6.99, 20.69], [2.39, 6.99, 20.7], [4.96, 10.12, 21.57], [2.73, 10.13, 21.59], [1.29, 2.0, 21.96], [3.85, 0.36, 21.97], [0.14, 4.35, 22.47], [2.37, 4.36, 22.5], [3.86, 1.42, 22.7], [1.26, 8.29, 22.72], [1.24, 4.89, 22.85], [3.82, 7.67, 23.49], [1.23, 5.9, 23.64], [3.81, 8.76, 24.21], [3.78, 5.39, 24.4], [1.48, 2.08, 24.7], [4.92, 9.31, 24.52], [2.69, 9.28, 24.54], [1.06, 3.16, 25.24], [3.88, 1.16, 25.23], [4.93, 3.42, 25.35], [1.93, 4.05, 25.69], [4.77, 0.52, 46.62], [4.77, 4.55, 46.61], [0.48, 7.67, 46.35], [0.6, 2.53, 46.19], [0.99, 5.83, 45.95], [0.99, 9.52, 45.95], [1.96, 1.11, 45.93], [1.96, 3.96, 45.93], [2.72, 9.12, 45.44], [2.72, 6.22, 45.44], [3.53, 4.42, 45.21], [3.53, 0.64, 45.22], [3.95, 7.67, 44.89], [4.24, 2.53, 44.84], [0.04, 9.53, 44.43], [0.04, 5.82, 44.43], [3.29, 0.58, 43.2], [3.29, 4.49, 43.2], [4.13, 7.67, 42.84], [4.33, 2.53, 42.81], [4.87, 5.8, 42.51], [4.87, 9.54, 42.51], [0.55, 1.1, 42.26], [0.55, 3.96, 42.26], [1.38, 9.1, 41.87], [1.38, 6.24, 41.87], [2.16, 4.41, 41.62], [2.16, 0.66, 41.63], [2.69, 7.67, 41.42], [2.9, 2.53, 41.34], [3.76, 9.6, 41.01], [3.76, 5.74, 41.01], [1.97, 0.6, 39.71], [1.97, 4.47, 39.7], [2.83, 7.67, 39.37], [3.04, 2.53, 39.3], [3.57, 5.8, 39.09], [3.56, 9.54, 39.09], [4.33, 1.09, 38.79], [4.33, 3.97, 38.78], [0.09, 9.11, 38.45], [0.08, 6.23, 38.45], [0.85, 4.41, 38.14], [0.85, 0.66, 38.15], [1.38, 7.67, 37.94], [1.58, 2.53, 37.86], [2.45, 9.6, 37.53], [2.45, 5.74, 37.53], [0.65, 0.6, 36.23], [0.66, 4.47, 36.22], [1.52, 7.67, 35.89], [1.72, 2.53, 35.82], [2.25, 5.8, 35.61], [2.25, 9.54, 35.61], [3.01, 1.09, 35.31], [3.02, 3.97, 35.3], [3.88, 9.11, 34.97], [3.88, 6.23, 34.97], [4.64, 4.41, 34.66], [4.64, 0.66, 34.66], [0.06, 7.67, 34.45], [0.26, 2.53, 34.38], [1.13, 9.6, 34.04], [1.13, 5.74, 34.05], [4.44, 0.6, 32.74], [4.45, 4.47, 32.74], [0.2, 7.67, 32.41], [0.4, 2.53, 32.34], [0.93, 5.79, 32.09], [0.92, 9.51, 32.12], [1.7, 1.1, 31.89], [1.72, 3.96, 31.79], [2.56, 9.09, 31.54], [2.54, 6.24, 31.44], [3.35, 4.41, 31.16], [3.3, 0.65, 31.28], [3.86, 7.66, 30.95], [4.05, 2.55, 30.89], [4.93, 9.59, 30.55], [4.91, 5.74, 30.53], [3.02, 0.55, 29.43], [3.14, 4.44, 29.17], [3.95, 7.66, 28.92], [4.23, 2.58, 28.85], [4.66, 5.82, 28.51], [4.66, 9.55, 28.6], [0.29, 1.08, 28.29], [0.44, 3.99, 28.27], [1.11, 9.06, 27.91], [1.18, 6.25, 27.8], [2.04, 4.48, 27.63], [2.06, 0.65, 27.93], [2.51, 7.73, 27.5], [2.73, 2.3, 27.47], [3.42, 9.72, 27.17], [3.53, 5.84, 27.01]], "largest_force_eV_per_A": 0.025}, "run_times": ["structure search with the learned potential PET-MAD and D3 (176 atoms): 669 s on 16 vCPUs (AMD EPYC).", "r²SCAN+rVV10 potentials and edges of a bulk crystal in our DFT code, 2 runs (16 to 20 atoms): 7 to 15 s each on 16 vCPUs (AMD EPYC, Intel Xeon).", "HSE06 band edges of a bulk crystal in our DFT code, 2 runs (16 to 20 atoms): 9 to 21 s each on 16 vCPUs (AMD EPYC, Intel Xeon).", "r²SCAN+rVV10 relaxation of a slab in our DFT code, 3 runs (80 to 176 atoms): 51 to 214 s each on 16 vCPUs (AMD EPYC).", "r²SCAN+rVV10 single point of a slab in our DFT code, 3 runs (80 to 176 atoms): 25 to 125 s each on 16 vCPUs (AMD EPYC)."]}